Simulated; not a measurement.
{"formula": "V5S6", "space_group": "P-31c", "property": "phonon spectrum", "method": {"name": "harmonic phonons by finite displacements in r²SCAN", "program": "The DFT code for the forces and phonopy 4.13 for the interpolation, with our own scripts for the force constants and sums", "known_error": "In our tests on crystals that r²SCAN makes magnetic metals, the highest optical frequency at Γ, without any longitudinal shift, was typically 4% from the measured one and at worst 19% (12 crystals), but it gave a stable ferromagnet (hcp Co) a large imaginary mode in two programs."}, "notes": ["The force constants are from frozen waves at 4 distinct wavevectors, on a superlattice that is at least 11 Å across.", "Its magnetic state has less symmetry than its space group, as has any distortion that comes with it, which can split modes, and where it makes two kinds of one named point, the softer is listed.", "The electrons are smeared by 0.15 eV, which weakens any anomaly that comes from the Fermi surface.", "The sums over the modes are given whether or not the crystal survives to each temperature, and leave out anharmonicity, thermal expansion, the electrons' part and the spins' part.", "The forces are those of its calculated ferrimagnetic order at 0 K.", "The k-points can move a metal's low modes far: in our tests a denser mesh raised one by half in one metal, and made a large imaginary one real in another.", "An instability that the Fermi surface causes between the calculated wavevectors could be missed, as could a weak one to a uniform strain.", "The Debye temperature is that of a Debye spectrum with the same mean frequency, and can lie far from the usual one, which rests on the sound waves.", "The dispersion's lines are in the reciprocal axes of the conventional cell, and run from Γ up to the wave that doubles the primitive cell. A point with * is interpolated, which is least sure for the lowest branches, and can make a real mode imaginary.", "The remaining notes are on the crystal's structure and ground state.", "A non-collinear magnetic order, of which none was calculated, may be lower.", "Without a U, r²SCAN can turn an insulating sulfide or selenide with moments into a metal, as r²SCAN did GaV₄S₈ in our tests, though most such metals had no gap in HSE06 either.", "r²SCAN can give a metal moments that are too large, or that the real one lacks, and can choose the wrong order.", "r²SCAN's large moments on V made several metals' volumes over 5% too large in our tests."], "caution": "The crystal's structure or ground state is in some doubt; see the notes after the results.", "values": {"has_imaginary_modes": false, "highest_frequency_cm-1": 363, "optical_frequencies_at_gamma_cm-1": [105, 105, 144, 144, 147, 147, 150, 150, 158, 158, 167, 173, 173, 174, 182, 194, 194, 198, 198, 198, 199, 203, 204, 212, 217, 217, 239, 239, 241, 260, 260, 272, 282, 282, 288, 288, 288, 288, 298, 298, 306, 312, 320, 321, 321, 327, 327, 327, 330, 331, 331, 333, 342, 342, 347, 350, 350, 351, 355, 355, 359, 359, 361], "frequencies_at_zone_boundary_cm-1": {"A": [66, 66, 67, 67, 96, 100, 142, 142, 145, 145, 154, 154, 162, 162, 184, 187, 191, 191, 193, 193, 194, 197, 198, 198, 201, 201, 204, 206, 232, 247, 249, 249, 252, 252, 270, 274, 285, 285, 286, 286, 296, 304, 307, 307, 311, 311, 312, 325, 328, 328, 328, 331, 332, 332, 332, 340, 345, 345, 348, 348, 352, 355, 355, 359, 359, 361], "M": [100, 106, 113, 117, 117, 121, 127, 133, 133, 140, 147, 149, 153, 160, 161, 163, 168, 174, 183, 188, 190, 193, 203, 210, 212, 220, 221, 223, 224, 235, 248, 257, 260, 268, 268, 271, 276, 278, 284, 286, 292, 295, 302, 305, 315, 318, 318, 319, 320, 328, 329, 332, 332, 335, 335, 340, 345, 346, 348, 349, 352, 352, 355, 360, 360, 362], "L": [101, 103, 108, 110, 121, 123, 133, 137, 141, 141, 143, 143, 144, 144, 161, 162, 186, 191, 192, 194, 195, 198, 198, 199, 203, 203, 214, 219, 228, 242, 254, 256, 263, 266, 267, 268, 271, 279, 287, 288, 291, 292, 307, 309, 310, 312, 318, 320, 322, 327, 328, 331, 333, 334, 338, 342, 343, 347, 348, 349, 352, 352, 355, 359, 360, 362]}, "dispersion_cm-1": {"(ζ, 0, 0)": {"ζ = 0": [0, 0, 0, 105, 105, 144, 144, 147, 147, 150, 150, 158, 158, 167, 173, 173, 174, 182, 194, 194, 198, 198, 198, 199, 203, 204, 212, 217, 217, 239, 239, 241, 260, 260, 272, 282, 282, 287, 288, 288, 288, 298, 298, 306, 312, 320, 321, 321, 327, 327, 327, 330, 331, 331, 333, 342, 342, 347, 350, 350, 351, 355, 355, 359, 359, 361], "ζ = 1/4*": [58, 73, 90, 108, 116, 123, 125, 138, 141, 146, 147, 151, 158, 164, 164, 172, 180, 184, 191, 194, 197, 199, 199, 202, 206, 209, 214, 216, 219, 238, 251, 252, 259, 262, 267, 273, 274, 284, 286, 288, 291, 302, 304, 305, 312, 318, 319, 322, 323, 327, 328, 330, 331, 333, 336, 343, 343, 346, 349, 349, 351, 353, 354, 359, 359, 361], "ζ = 1/2": [100, 106, 113, 117, 117, 121, 127, 133, 133, 140, 147, 149, 153, 160, 161, 163, 168, 174, 183, 188, 190, 193, 203, 210, 212, 220, 221, 223, 224, 235, 248, 257, 260, 268, 268, 271, 276, 278, 284, 286, 292, 295, 302, 305, 315, 318, 318, 319, 320, 328, 329, 332, 332, 335, 335, 340, 345, 346, 348, 349, 352, 352, 355, 360, 360, 362]}, "(ζ, ζ, 0)": {"ζ = 0": [0, 0, 0, 105, 105, 144, 144, 147, 147, 150, 150, 158, 158, 167, 173, 173, 174, 182, 194, 194, 198, 198, 198, 199, 203, 204, 212, 217, 217, 239, 239, 241, 260, 260, 272, 282, 282, 287, 288, 288, 288, 298, 298, 306, 312, 320, 321, 321, 327, 327, 327, 330, 331, 331, 333, 342, 342, 347, 350, 350, 351, 355, 355, 359, 359, 361], "ζ = 1/3*": [109, 114, 114, 118, 119, 128, 131, 134, 136, 141, 142, 143, 151, 152, 161, 168, 171, 172, 172, 177, 184, 200, 201, 215, 218, 219, 221, 228, 232, 234, 253, 257, 261, 262, 263, 266, 268, 285, 287, 288, 291, 294, 303, 307, 314, 314, 317, 319, 320, 325, 331, 332, 333, 336, 339, 339, 344, 347, 348, 350, 351, 352, 355, 357, 361, 363], "ζ = 1/2": [100, 106, 113, 117, 117, 121, 127, 133, 133, 140, 147, 149, 153, 160, 161, 163, 168, 174, 183, 188, 190, 193, 203, 210, 212, 220, 221, 223, 224, 235, 248, 257, 260, 268, 268, 271, 276, 278, 284, 286, 292, 295, 302, 305, 315, 318, 318, 319, 320, 328, 329, 332, 332, 335, 335, 340, 345, 346, 348, 349, 352, 352, 355, 360, 360, 362]}, "(0, 0, ζ)": {"ζ = 0": [0, 0, 0, 105, 105, 144, 144, 147, 147, 150, 150, 158, 158, 167, 173, 173, 174, 182, 194, 194, 198, 198, 198, 199, 203, 204, 212, 217, 217, 239, 239, 241, 260, 260, 272, 282, 282, 287, 288, 288, 288, 298, 298, 306, 312, 320, 321, 321, 327, 327, 327, 330, 331, 331, 333, 342, 342, 347, 350, 350, 351, 355, 355, 359, 359, 361], "ζ = 1/4*": [34, 34, 50, 93, 93, 140, 140, 142, 145, 147, 154, 154, 159, 160, 178, 179, 180, 186, 193, 195, 195, 197, 199, 200, 204, 208, 210, 211, 220, 243, 244, 244, 256, 258, 272, 279, 282, 283, 287, 288, 294, 301, 302, 305, 312, 316, 318, 322, 327, 327, 328, 330, 330, 332, 333, 342, 344, 344, 349, 349, 352, 355, 355, 359, 359, 361], "ζ = 1/2": [66, 66, 67, 67, 96, 100, 142, 142, 145, 145, 154, 154, 162, 162, 184, 187, 191, 191, 193, 193, 194, 197, 198, 198, 201, 201, 204, 206, 232, 247, 249, 249, 252, 252, 270, 274, 285, 285, 286, 286, 296, 304, 307, 307, 311, 311, 312, 325, 328, 328, 328, 331, 332, 332, 332, 340, 345, 345, 348, 348, 352, 355, 355, 359, 359, 361]}}, "density_of_states": {"bin_width_cm-1": 20, "percent_of_modes": [0, 0, 0, 1, 2, 4, 7, 7, 5, 8, 8, 3, 5, 6, 7, 8, 12, 14, 3]}, "mean_frequency_cm-1": 247, "mean_frequency_by_element_cm-1": {"V": 207, "S": 280}, "debye_temperature_of_the_mean_frequency_K": 474, "widest_gap_cm-1": 0, "zero_point_energy_meV_per_atom": 45.9, "vibrational_free_energy_meV_per_atom": {"50 K": 46, "100 K": 44, "200 K": 33, "298 K": 13, "600 K": -90, "1000 K": -285}, "vibrational_entropy_J_per_K_mol_atoms": {"50 K": 1.0, "100 K": 5.3, "200 K": 15.7, "298 K": 23.9, "600 K": 40.2, "1000 K": 52.7}, "isochoric_heat_capacity_J_per_K_mol_atoms": {"50 K": 2.9, "100 K": 10.4, "200 K": 19.1, "298 K": 22.0, "600 K": 24.2, "1000 K": 24.7}, "isochoric_specific_heat_at_298_K_J_per_g_K": 0.541, "mean_on_site_force_constant_N_per_m": {"V": 145, "S": 159}, "rms_displacement_along_one_axis_at_298_K_Å": {"V": 0.075, "S": 0.073}, "rms_displacement_along_one_axis_at_0_K_Å": {"V": 0.043, "S": 0.046}, "rms_displacement_by_axis_at_298_K_Å": {"V": {"c": 0.068, "perpendicular to c": 0.078}, "S": {"c": 0.076, "perpendicular to c": 0.071}}}, "structure": {"cell": {"a": 5.998, "c": 11.537}, "sites": [["V", "2a", 0, 0, 0.25], ["V", "2b", 0, 0, 0], ["V", "2c", "1/3", "2/3", 0.25], ["V", "4f", "1/3", "2/3", 0.5058], ["S", "12i", 0.0041, 0.336, 0.124]], "relaxed_in": "r²SCAN", "starting_structure": "a guess, made by putting other elements into another crystal's structure, and relaxing or resizing it with learned potentials"}, "ground_state": {"method": "r²SCAN", "program": "dft", "energy_above_hull_meV_per_atom": 0, "magnetic_order": "ferrimagnetic", "kind_of_order_is_decided_in_this_method": false}, "notes_on_the_results": {"notes": ["The zone's boundary is listed only where a wave doubles the cell. The softest mode there has 57% of its kinetic energy on V and 43% on S, and moves the atoms mostly perpendicular to c. V moves furthest.", "The spectrum has no gap wider than 6 cm⁻¹.", "The remaining notes are on the crystal's structure and ground state.", "The magnetic order is undecided, since the lowest states are too close to rank with confidence.", "In its magnetic order, a distortion shifts atoms by up to 0.01 Å, which is averaged out in the structure that is given."]}, "run_times": {"this_property": ["r²SCAN single point, 107 runs (spin-polarised): from 47 s (22 atoms, 192 k-points) to 7.3 min (44 atoms, 96 k-points) on 16 vCPUs (AMD EPYC), summing to 6.2 h.", "phonopy, phonon spectrum and thermal properties from given force constants (22 atoms): 2 s on 4 vCPUs (AMD EPYC).", "phonopy, phonon density of states from given force constants (22 atoms): 3 s on 4 vCPUs (AMD EPYC).", "phonopy, phonon dispersion from given force constants (22 atoms): 1 s on 4 vCPUs (AMD EPYC).", "Together these used 99 vCPU-hours."]}}